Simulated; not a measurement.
{"title": "Diffusion of I through Ni₂Si, as an interstitial", "series": ["I in silicides, between the sites", "Light impurities in Ni₂Si, between the sites"], "method": "Plane-wave PAW DFT in VASP 6.6.1, in a neutral periodic cell of the ideal crystal, of fixed size, with no spin–orbit coupling. The supercells have no spin, though PBEsol tested the guest's main structures for a moment. The learned potentials PET-OMat-S 1.0 and PET-MAD-S 1.6 proposed structures and shaped the optimiser's steps, and give none of the values. r²SCAN relaxed them with quicker settings: a coarse 2×2×2 k-mesh, a smearing of 0.2 eV, a cutoff of 400 eV, and softer PAW datasets, some with fewer semicore shells. Those also gave the guest's force constants, by central differences with the host held still. Its final energies are single points at 500 eV, with the recommended or harder datasets, on a 6×6×5 mesh in the coarse mesh's density (Harris's energy), extrapolated from a smearing of 0.1 eV to none. For those each structure was given any symmetry that it had within 0.1 Å, and stretched to those datasets' lattice, which was relaxed at 800 eV. r²SCAN+rVV10, PBEsol and RPBE gave single points at those structures on the coarse mesh, stretched to each one's own lattice (for r²SCAN+rVV10 only to first order, by the pressure), and take r²SCAN's correction for the mesh and its force constants. Each relaxed its own gases and elements.", "search": "Between them the potentials found 82 forms and tried 296 paths. r²SCAN's runs on those that could matter numbered 108 for single points, 3 for relaxations and 12 for searches for saddles. Each new saddle that converged was followed down to its ends. Twenty random cases were searched again, harder and from another seed but with the same potentials. They gave no path that was over 0.02 eV (1%) lower. The guest may push out a host atom that stays near, but the crystal has no other defect. In a real film, grain boundaries are often much faster than the lattice.", "definitions": "A migration barrier is the highest saddle of the lowest path found on which the guest can travel without end in those directions, over its lowest form. Directions are on the conventional cell's three axes. The diffusivity is a lone interstitial's, from harmonic transition-state theory for each hop found, summed over the crystal's network of them. It counts only the guest's own vibrations, and leaves out the host's, tunnelling, recrossing, expansion, melting and changes of phase. The theory fails where a barrier is under a few kT, and an error of 0.1 eV is 0.75 decades at 400 °C. The activation energy and D₀ are those of the tangent to ln D against 1/kT. The permeability is the interstitials' steady flux times a film's thickness, with 1 bar of each named gas on one side and no guest on the other. It assumes a dilute solution, surfaces in equilibrium with the gases, and that no compound of the guest forms, so under a reactive gas it's only a coefficient, to be scaled down to the guest's real activity. A relaxation volume is the defect's swelling of the crystal at a fixed shape: the rise in the cell's pressure times its volume, over the bulk modulus for an even scaling of the perfect crystal. A free crystal's can differ much where the crystal is anisotropic or its atoms shift under pressure, and a small one even in sign. The strain energy is roughly what the even swelling would release, and hasn't been taken off.", "known_errors": "We found no sound measurement for this sort of guest and host, so these values are unchecked. In tests, a still finer mesh moved barriers by up to 0.04 eV (3%) in eight cases, harder datasets at 600 eV by up to 0.01 eV (1%) in six, and a self-consistent density by as much in five. The fine mesh's own correction can be 0.2 eV (about 10%), so the path that the coarse one chose may not be quite the lowest. The cell's size wasn't tested. Relaxation volumes come from the coarse mesh, and were up to 12% off for five interstitials, and probably about 20% for copper's vacancy, though one doubtful test gave 50%. A hop that seemed to lie well under the highest had only one single point, which can miss its top.", "doubts": ["Some of these results are doubtful; see the notes after them."], "host": {"name": "Ni₂Si", "structure": "Co₂Si type", "space_group": "Pnma (62)", "r²SCAN lattice constants, Å": [4.942, 3.697, 7.008], "r²SCAN bulk modulus, under a uniform stretch with no relaxation, GPa": 226, "supercell": "96 sites, about 10 Å or more from their images", "formation energy, eV per atom": {"r²SCAN": -0.54, "r²SCAN+rVV10": -0.55, "PBEsol": -0.63, "RPBE": -0.52}, "r²SCAN mean Bader charges, e": {"Ni": -0.29, "Si": 0.57}}, "traps": "In r²SCAN, the Ni vacancy binds this guest by 3.01 eV. That vacancy isn't a plain one: with the guest a host atom takes another element's site. In r²SCAN, the Si vacancy binds this guest by 5.55 eV. With vacancies in equilibrium, r²SCAN has at most about 10^-26 of the guests as interstitials at 400 °C. So a measured diffusivity would be that much lower, unless the guest moves faster with vacancies, which wasn't calculated. Such traps lower the effective diffusivity, but not the steady permeation by interstitials.", "values": {"migration barrier within the (1 0 0) plane, eV": {"static": {"r²SCAN": 1.7, "r²SCAN+rVV10": 1.76, "PBEsol": 1.73, "RPBE": 1.44}, "with zero-point energies": {"r²SCAN": 1.7, "r²SCAN+rVV10": 1.75, "PBEsol": 1.72, "RPBE": 1.43}}, "migration barrier in all three dimensions, eV": {"static": {"r²SCAN": 1.72, "r²SCAN+rVV10": 1.76, "PBEsol": 1.73, "RPBE": 1.44}, "with zero-point energies": {"r²SCAN": 1.72, "r²SCAN+rVV10": 1.75, "PBEsol": 1.72, "RPBE": 1.43}}, "agreement": "r²SCAN, r²SCAN+rVV10, PBEsol and RPBE put the lowest static barrier from 1.39 to 1.76 eV, a spread of 22% of r²SCAN's value.", "diffusivity in the fastest direction": {"direction, in r²SCAN at 400 °C": "along [0 0 1]", "log₁₀ D, with D in m²/s": {"100 °C": {"r²SCAN": -29.7, "r²SCAN+rVV10": -30.3, "PBEsol": -29.0, "RPBE": -25.9}, "400 °C": {"r²SCAN": -19.6, "r²SCAN+rVV10": -19.9, "PBEsol": -19.3, "RPBE": -17.5}, "800 °C": {"r²SCAN": -15.0, "r²SCAN+rVV10": -15.2, "PBEsol": -14.9, "RPBE": -13.6}}, "activation energy at 400 °C, eV": {"r²SCAN": 1.67, "r²SCAN+rVV10": 1.71, "PBEsol": 1.61, "RPBE": 1.39}, "log₁₀ D₀ at 400 °C, with D₀ in m²/s": {"r²SCAN": -7.1, "r²SCAN+rVV10": -7.1, "PBEsol": -7.3, "RPBE": -7.1}}, "diffusivity in the slowest direction": {"direction, in r²SCAN at 400 °C": "along [1 0 0]", "log₁₀ D, with D in m²/s": {"100 °C": {"r²SCAN": -30.4, "r²SCAN+rVV10": -30.9, "PBEsol": -30.1, "RPBE": -26.4}, "400 °C": {"r²SCAN": -20.2, "r²SCAN+rVV10": -20.5, "PBEsol": -19.9, "RPBE": -18.0}, "800 °C": {"r²SCAN": -15.5, "r²SCAN+rVV10": -15.7, "PBEsol": -15.3, "RPBE": -14.1}}, "activation energy at 400 °C, eV": {"r²SCAN": 1.69, "r²SCAN+rVV10": 1.72, "PBEsol": 1.66, "RPBE": 1.39}, "log₁₀ D₀ at 400 °C, with D₀ in m²/s": {"r²SCAN": -7.6, "r²SCAN+rVV10": -7.6, "PBEsol": -7.5, "RPBE": -7.6}}, "log₁₀ of the permeability in the fastest direction, in atoms m⁻¹ s⁻¹": {"under I₂": {"100 °C": {"r²SCAN": -122.5, "r²SCAN+rVV10": -121.4, "PBEsol": -112.9, "RPBE": -110.2}, "400 °C": {"r²SCAN": -60.3, "r²SCAN+rVV10": -59.7, "PBEsol": -55.1, "RPBE": -53.5}, "800 °C": {"r²SCAN": -31.5, "r²SCAN+rVV10": -31.1, "PBEsol": -28.2, "RPBE": -27.2}}, "under HI and H₂": {"100 °C": {"r²SCAN": -124.2, "r²SCAN+rVV10": -123.0, "PBEsol": -114.7, "RPBE": -111.4}, "400 °C": {"r²SCAN": -61.5, "r²SCAN+rVV10": -60.8, "PBEsol": -56.3, "RPBE": -54.4}, "800 °C": {"r²SCAN": -32.3, "r²SCAN+rVV10": -31.9, "PBEsol": -29.1, "RPBE": -27.9}}}}, "the lowest form, in r²SCAN": {"form": "The guest is on a site of Si, 0.23 Å from its centre. Site with no atom of its own within 0.7 Å: Ni (2.8 Å from the guest). An atom of Si (2.7 Å from the guest) lies off the sites, or shares one. An atom of Ni (3.5 Å from the guest) lies off the sites, or shares one.", "guest's nearest atoms' distances, Å": {"Ni": [2.4, 2.41, 2.47, 2.53, 2.53, 2.58, 2.64, 2.64, 2.64], "Si": [2.72]}, "guest's Bader charge, e": -0.04, "guest's Bader volume, Å³": 17.7, "quanta of the guest's vibrations, meV": [18, 19, 24], "relaxation volume, Å³": 32.3, "strain energy of the fixed cell, eV": 0.72, "atoms around the guest (x y z from it, Å)": "Ni -1.22 1.98 0.56; Ni 0.95 1.80 -1.28; Ni -0.74 -0.10 -2.36; Ni -1.08 -2.18 0.68; Ni -0.22 -0.25 2.50; Ni 1.39 1.68 1.39; Ni -2.60 -0.17 -0.38; Ni 0.40 -2.17 -1.44; Ni 2.61 -0.18 -0.34; Si 1.58 -2.18 0.37; Si -2.50 -0.18 1.95; Si -2.14 1.71 -1.64; Si -2.00 -2.06 -1.61; Ni 1.77 -0.17 -2.83; Si 2.75 -0.17 2.02; Ni 1.54 -1.98 2.42"}, "the highest saddle for travel within the (1 0 0) plane, in r²SCAN": {"on a hop in which": "an atom of Ni moves 1.2 Å, the guest moves 1.2 Å and an atom of Ni moves 1.07 Å", "form": "The guest lies 1.34 Å from the nearest site, which is one of Si. Sites with no atom of their own within 0.7 Å: Si (1.3 Å from the guest), Ni (1.5 Å from the guest), Ni (1.6 Å from the guest), Si (2.0 Å from the guest). An atom of Ni (2.3 Å from the guest) lies off the sites, or shares one. An atom of Ni (2.3 Å from the guest) lies off the sites, or shares one. An atom of Si (2.5 Å from the guest) lies off the sites, or shares one. An atom of Si (2.7 Å from the guest) lies off the sites, or shares one.", "guest's nearest atoms' distances, Å": {"Ni": [2.27, 2.31, 2.43, 2.46, 2.51, 2.84], "Si": [2.46, 2.73]}, "guest's Bader charge, e": -0.13, "guest's Bader volume, Å³": 18.3, "quanta of the guest's vibrations, meV": [16, 23, 28], "relaxation volume, Å³": 37.4, "strain energy of the fixed cell, eV": 0.96, "atoms around the guest (x y z from it, Å)": "Ni 0.48 1.28 -1.81; Ni 1.91 -0.63 1.14; Ni -1.45 -0.51 -1.88; Ni -0.79 1.31 1.93; Si -2.05 -0.59 1.23; Ni 0.12 -2.38 -0.78; Si 1.86 -0.54 -1.93; Ni -2.51 1.34 0.00; Ni 2.65 1.30 -0.28; Ni -0.62 -2.32 1.83; Si 1.74 1.32 2.23; Ni -2.40 -2.38 -0.06; Si -1.10 3.14 0.58; Ni 1.20 3.09 0.93; Ni 0.58 -0.54 3.41"}, "the highest saddle for travel in all three dimensions, in r²SCAN": {"on a hop in which": "the guest moves 2.55 Å, an atom of Si moves 1.93 Å, an atom of Si moves 1.81 Å, an atom of Ni moves 1.12 Å and an atom of Ni moves 1.04 Å", "form": "The guest lies 1.27 Å from the nearest site, which is one of Ni. Sites with no atom of their own within 0.7 Å: Ni (1.3 Å from the guest), Ni (1.4 Å from the guest). An atom of Ni (2.3 Å from the guest) lies off the sites, or shares one. An atom of Ni (2.3 Å from the guest) lies off the sites, or shares one.", "guest's nearest atoms' distances, Å": {"Ni": [2.29, 2.31, 2.52, 2.56, 2.85, 2.89, 2.89, 2.95], "Si": [2.51, 2.53]}, "guest's Bader charge, e": -0.13, "guest's Bader volume, Å³": 18.1, "quanta of the guest's vibrations across the path, meV": [18, 27], "relaxation volume, Å³": 36.3, "strain energy of the fixed cell, eV": 0.91, "atoms around the guest (x y z from it, Å)": "Ni -1.60 -1.41 -0.83; Ni 1.68 1.41 0.73; Si -2.01 1.21 0.88; Ni -0.22 -1.14 2.24; Si 2.10 -1.08 -0.89; Ni 0.35 1.17 -2.25; Ni 0.89 -2.69 0.34; Ni -0.76 2.76 -0.38; Ni -2.26 0.98 -1.51; Ni 2.38 -0.92 1.49; Si -0.75 -0.83 -2.88; Si 0.88 0.89 2.83; Ni -2.68 -0.90 1.42; Si -1.41 -2.83 0.91; Ni 2.81 0.97 -1.48; Si 1.53 2.88 -0.95; Ni 0.24 -2.77 -2.09; Ni -0.13 2.81 2.05"}, "path": {"about": "These hops can be repeated without end, with any steps between forms that differ by under 0.35 Å, which are taken to have no barrier and aren't listed. Energies here are r²SCAN's with the quicker settings, which can be 0.1 eV or more off, over form A, which is the lowest. A form with no energy wasn't fully relaxed in DFT, and its shape may be a learned potential's.", "forms": {"A": {"energy, eV": 0.0, "form": "The guest is on a site of Si, 0.23 Å from its centre. Site with no atom of its own within 0.7 Å: Ni (2.8 Å from the guest). An atom of Si (2.7 Å from the guest) lies off the sites, or shares one. An atom of Ni (3.5 Å from the guest) lies off the sites, or shares one.", "guest's nearest atoms' distances, Å": {"Ni": [2.4, 2.41, 2.47, 2.53, 2.53, 2.58, 2.64, 2.64, 2.64], "Si": [2.72]}}, "B": {"energy, eV": null, "form": "The guest is on a site of Si, 0.16 Å from its centre. Sites with no atom of their own within 0.7 Å: Si (3.6 Å from the guest), Ni (4.2 Å from the guest). An atom of Si (3.6 Å from the guest) lies off the sites, or shares one. An atom of Si (3.9 Å from the guest) lies off the sites, or shares one. An atom of Ni (4.4 Å from the guest) lies off the sites, or shares one.", "guest's nearest atoms' distances, Å": {"Ni": [2.39, 2.44, 2.44, 2.48, 2.48, 2.52, 2.52, 2.6, 2.63, 2.88]}}, "C": {"energy, eV": null, "form": "The guest is on a site of Si, 0.1 Å from its centre. Site with no atom of its own within 0.7 Å: Si (3.7 Å from the guest). An atom of Si (3.3 Å from the guest) lies off the sites, or shares one. An atom of Si (4.3 Å from the guest) lies off the sites, or shares one.", "guest's nearest atoms' distances, Å": {"Ni": [2.39, 2.42, 2.45, 2.47, 2.5, 2.52, 2.55, 2.59, 2.67, 2.86]}}, "D": {"energy, eV": 0.05, "form": "The guest is on a site of Si, 0.1 Å from its centre. Site with no atom of its own within 0.7 Å: Ni (4.7 Å from the guest). An atom of Si (3.0 Å from the guest) stands on a site of Ni. An atom of Ni (4.4 Å from the guest) lies off the sites, or shares one. An atom of Ni (5.2 Å from the guest) lies off the sites, or shares one.", "guest's nearest atoms' distances, Å": {"Ni": [2.42, 2.45, 2.45, 2.48, 2.48, 2.63, 2.64, 2.7, 2.7, 2.7], "Si": [3.03, 3.13]}}, "E": {"energy, eV": null, "form": "The guest lies 0.9 Å from the nearest site, which is one of Ni. Sites with no atom of their own within 0.7 Å: Ni (0.9 Å from the guest), Si (1.7 Å from the guest), Ni (3.5 Å from the guest). An atom of Ni (2.3 Å from the guest) lies off the sites, or shares one. An atom of Si (2.6 Å from the guest) lies off the sites, or shares one. An atom of Ni (4.2 Å from the guest) lies off the sites, or shares one.", "guest's nearest atoms' distances, Å": {"Ni": [2.31, 2.41, 2.41, 2.64, 2.66, 2.75, 2.83, 2.83], "Si": [2.52, 2.58]}}, "F": {"energy, eV": null, "form": "The guest lies 0.73 Å from the nearest site, which is one of Ni. Sites with no atom of their own within 0.7 Å: Ni (0.7 Å from the guest), Si (1.7 Å from the guest), Ni (3.3 Å from the guest). An atom of Ni (2.3 Å from the guest) lies off the sites, or shares one. An atom of Si (2.6 Å from the guest) lies off the sites, or shares one. An atom of Ni (4.0 Å from the guest) lies off the sites, or shares one.", "guest's nearest atoms' distances, Å": {"Ni": [2.27, 2.44, 2.44, 2.54, 2.54, 2.82, 2.82, 2.87, 2.9], "Si": [2.54, 2.56, 2.89, 2.9]}}, "G": {"energy, eV": null, "form": "The guest lies 1.29 Å from the nearest site, which is one of Ni. Sites with no atom of their own within 0.7 Å: Ni (1.3 Å from the guest), Si (1.4 Å from the guest), Si (2.1 Å from the guest), Ni (3.4 Å from the guest). An atom of Ni (2.3 Å from the guest) lies off the sites, or shares one. An atom of Si (2.5 Å from the guest) lies off the sites, or shares one. An atom of Si (2.8 Å from the guest) lies off the sites, or shares one. An atom of Ni (4.1 Å from the guest) lies off the sites, or shares one.", "guest's nearest atoms' distances, Å": {"Ni": [2.25, 2.33, 2.39, 2.42, 2.61, 2.62], "Si": [2.45, 2.78]}}, "H": {"energy, eV": null, "form": "The guest lies 0.93 Å from the nearest site, which is one of Ni. Sites with no atom of their own within 0.7 Å: Ni (0.9 Å from the guest), Ni (1.7 Å from the guest). An atom of Ni (2.2 Å from the guest) lies off the sites, or shares one. An atom of Ni (2.3 Å from the guest) lies off the sites, or shares one.", "guest's nearest atoms' distances, Å": {"Ni": [2.25, 2.34, 2.4, 2.4, 2.6, 2.69], "Si": [2.64, 2.65, 2.74]}}}, "hops": [{"from": "A", "to": "B", "top, eV": null, "note": "No saddle was shown to join these forms. The path is a learned potential's or a straight one, which DFT checked only by single points."}, {"from": "B", "to": "C", "top, eV": null, "note": "No saddle was shown to join these forms. The path is a learned potential's or a straight one, which DFT checked only by single points."}, {"from": "C", "to": "D", "top, eV": null, "note": "No saddle was shown to join these forms. The path is a learned potential's or a straight one, which DFT checked only by single points."}, {"from": "D", "to": "E", "in which": "an atom of Si moves 2.29 Å, the guest moves 1.8 Å, an atom of Ni moves 1.61 Å and an atom of Ni moves 1.36 Å", "top, eV": 1.56}, {"from": "F", "to": "G", "in which": "an atom of Ni moves 1.2 Å, the guest moves 1.2 Å and an atom of Ni moves 1.07 Å", "top, eV": 1.75}, {"from": "G", "to": "H", "in which": "the guest moves 1.19 Å", "top, eV": 1.76}, {"from": "H", "to": "G", "in which": "the guest moves 1.19 Å", "top, eV": 1.76}, {"from": "G", "to": "F", "in which": "an atom of Ni moves 1.2 Å, the guest moves 1.2 Å and an atom of Ni moves 1.07 Å", "top, eV": 1.75}, {"from": "E", "to": "D", "in which": "an atom of Si moves 2.29 Å, the guest moves 1.8 Å, an atom of Ni moves 1.61 Å and an atom of Ni moves 1.36 Å", "top, eV": 1.56}, {"from": "D", "to": "C", "top, eV": null, "note": "No saddle was shown to join these forms. The path is a learned potential's or a straight one, which DFT checked only by single points."}, {"from": "C", "to": "B", "top, eV": null, "note": "No saddle was shown to join these forms. The path is a learned potential's or a straight one, which DFT checked only by single points."}, {"from": "B", "to": "A", "top, eV": null, "note": "No saddle was shown to join these forms. The path is a learned potential's or a straight one, which DFT checked only by single points."}]}, "notes_on_the_results": {"doubts": ["With the lowest interstitial the whole cell distorts (its far half by 0.11 Å), so its energy may depend much on the cell's size.", "The fixed cell holds 0.72 eV of strain with the lowest interstitial, and in a larger one its energy would probably be lower by half of that or more.", "With the highest saddle the whole cell distorts (its far half by 0.14 Å), so its energy may depend much on the cell's size.", "The fixed cell holds 0.96 eV of strain with the highest saddle, and in a larger one its energy would probably be lower by half of that or more.", "With the highest saddle of a further direction the whole cell distorts (its far half by 0.10 Å), so its energy may depend much on the cell's size.", "The fixed cell holds 0.91 eV of strain with the highest saddle of a further direction, and in a larger one its energy would probably be lower by half of that or more.", "At a limiting saddle it's mostly the host's atoms that move, so its prefactor assumes a quantum of 20 meV for them."]}, "run_times": ["a perfect crystal, relaxed in r²SCAN in VASP, 4 runs (1 to 12 atoms): 64 to 1,853 s each on 32 vCPUs (AMD EPYC, Intel Xeon).", "a perfect crystal, relaxed in PBEsol in VASP, 3 runs (1 to 12 atoms): 35 to 659 s each on 32 vCPUs (AMD EPYC, Intel Xeon).", "a perfect crystal, relaxed in RPBE in VASP, 3 runs (1 to 12 atoms): 33 to 1,436 s each on 32 vCPUs (AMD EPYC, Intel Xeon).", "a perfect crystal, relaxed in r²SCAN+rVV10 in VASP, 3 runs (1 to 12 atoms): 77 to 718 s each on 32 vCPUs (AMD EPYC, Intel Xeon).", "a reference gas, relaxed in r²SCAN in VASP, with its vibrations, 3 runs (2 atoms): 191 to 381 s each on 16 vCPUs (AMD EPYC, Intel Xeon).", "a reference gas, relaxed in PBEsol in VASP, with its vibrations, 3 runs (2 atoms): 65 to 195 s each on 16 vCPUs (AMD EPYC).", "a reference gas, relaxed in RPBE in VASP, with its vibrations, 3 runs (2 atoms): 65 to 102 s each on 16 vCPUs (AMD EPYC).", "a reference gas, relaxed in r²SCAN+rVV10 in VASP, with its vibrations, 3 runs (2 atoms): 435 to 550 s each on 16 vCPUs (AMD EPYC, Intel Xeon).", "single points in r²SCAN and r²SCAN+rVV10 in VASP, with Bader charges by critic2, and r²SCAN's levels on the fine mesh, 10 runs (96 to 97 atoms): 2,931 to 5,169 s each on 32 vCPUs (AMD EPYC, Intel Xeon).", "a PBEsol single point in VASP, on the coarse mesh, 10 runs (96 to 97 atoms): 372 to 827 s each on 16 vCPUs (AMD EPYC, Intel Xeon).", "a RPBE single point in VASP, on the coarse mesh, 10 runs (96 to 97 atoms): 453 to 1,406 s each on 16 vCPUs (AMD EPYC, Intel Xeon).", "a search for forms and paths with the learned potential PET-OMat-S 1.0, which only proposes structures (97 atoms): 1,542 s on 8 vCPUs (AMD EPYC).", "a search for forms and paths with the learned potential PET-MAD-S 1.6, which only proposes structures (97 atoms): 2,450 s on 8 vCPUs (Intel Xeon).", "the choice of the next runs, with any further paths from the learned potential PET-OMat-S 1.0, 15 runs: 2 to 209 s each on 4 vCPUs (AMD EPYC, Intel Xeon).", "a r²SCAN single point in VASP, to screen a proposed structure, 108 runs (97 atoms): 421 to 1,632 s each on 16 vCPUs (AMD EPYC, Intel Xeon).", "a r²SCAN relaxation in VASP, with the guest's force constants, 3 runs (97 atoms): 1,226 to 2,162 s each on 32 vCPUs (AMD EPYC).", "a r²SCAN search for a saddle in VASP, with the guest's force constants and a descent to its ends, 10 runs (97 atoms): 1,173 to 15,102 s each on 32 vCPUs (AMD EPYC, Intel Xeon).", "a r²SCAN search for a saddle in VASP, from an elastic band, with the guest's force constants and a descent to its ends, 2 runs (97 atoms): 15,533 to 19,964 s each on 32 vCPUs (AMD EPYC, Intel Xeon).", "PBEsol single points in VASP, with and without spin, 2 runs (97 atoms): 1,722 to 2,011 s each on 16 vCPUs (AMD EPYC, Intel Xeon)."]}